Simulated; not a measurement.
{"title": "Ordered monolayers of R–SiMe₂(NMe₂) (R = benzyl) on β-Si₃N₄(0001) with 6.0 OH and 6.0 NH per nm²", "method": "Plane-wave PAW DFT in VASP 6.6.1, at 0 K with no vibrations. rev-vdW-DF2 relaxed the structures, and r²SCAN+rVV10, optB88-vdW and BEEF-vdW are single points on those. The three vdW-DFs use VASP's recommended PAW datasets at 500 eV, and r²SCAN+rVV10 harder ones at 600 eV. The single points have real-space projectors, a dipole correction and on a metal a finer mesh of k-points than the relaxations. Smearing is Gaussian, of 0.15 eV on a metal and otherwise 0.03, and energies are extrapolated to none. At each density, rigid molecules with extended chains were packed from random starts, the learned potential PET-MAD-S with D3 relaxed and varied the best of those, and DFT relaxed the lowest few. The free molecule is the lowest of up to four conformers, with its chain extended.", "known_errors": "This kind of calculation missed our marks against measured monolayers, each of which was compared at its measured density, or else at the one with the lowest energy per molecule. For 33 layers the change of work function was off by 0.5 to 0.6 eV (69 to 87%, by the functional), mostly too negative, which is about as poor as guessing one value. Only 8 of those were measured from a clean face, and there rev-vdW-DF2 was off by 0.4 eV (56%). The tilts of 22 were off by 23° (109%), mostly too large. The thicknesses of 13 were off by 18%, and the densities of 18 by 19%, both mostly too small. The energies are unchecked. A second, harder search of 55 random layers found a packing over 0.1 eV lower for 3 of them, by up to 0.3 eV (16%). It moved their changes of work function, which depend strongly on the packing, by about 0.14 eV (12%) on average, and by up to 1.6 eV. Finer k-points moved 16 layers' energies by at most 0.02 eV (0.3% on average). The layer is a perfect crystal with at most three molecules in its cell, on a flat face. So small a cell can space the heads unevenly, which overstates a layer's crowding. A real layer has disordered chains, domains and pinholes, and may rebuild the face, as thiolates do on Cu, Ag and Au by binding adatoms. The search started from the stated form of the head, with acidic protons free to move, so another form may be lower. No barrier to forming the layer, or to its falling apart, was calculated. The energies leave out the entropy that a gas loses on binding, and any solvent, so they don't by themselves say which density forms. ", "face": {"name": "β-Si₃N₄(0001) with 6.0 OH and 6.0 NH per nm²", "made": "The slab was cut from the bulk crystal, with five atomic planes. Its lowest layers are held at the bulk's places, and their cut bonds are capped with H. Its top was annealed with the learned potential PET-MAD-S 1.6, and r²SCAN+rVV10 then chose among several forms. It keeps the lattice constants of r²SCAN+rVV10, and was relaxed again in each layer's own cell.", "caveat": "The crystal's own narrow channels run straight through the slab, to its held back. Its lowest empty level lies at its back.", "known_error": "The values are for the face as it was prepared, unless a doubt says otherwise."}, "molecule": {"formula": "C₁₁H₁₉NSi", "smiles": "CN(C)[Si](C)(C)Cc1ccccc1", "R": "benzyl"}, "equation": "O–H* + R–SiMe₂(NMe₂) → O–SiMe₂R* + HNMe₂", "notation": "* marks what is on the face, and a negative energy is downhill from the clean face and the gas. A tilt is from the face's normal, and the thickness runs from the clean face's highest atom to each molecule's highest, both other than H, and is averaged over the cell's molecules. The change of work function is that of the vacuum level over the face, against that under the slab. It leaves out band bending.", "layers": [{"molecules_per_nm²": 2.0, "area_per_molecule_Å²": 50.0, "molecules_in_the_cell": 1, "k_points": "3×3", "energy_per_area_in_rev-vdW-DF2_eV_per_nm²": -2.3, "tilt_of_each_tail_degrees": [29], "thickness_Å": 5.5, "each_molecule's_bonds_to_the_face_Å": ["Si–O 1.68"], "packings_relaxed_with_the_potential": 68, "DFT's_other_packings_above_it_eV_per_molecule": [0.04, 0.05]}], "structure_of_one_layer": {"molecules_per_nm²": 2.0, "cell_Å": [[6.579, 3.798, 0.0], [-6.579, 3.798, 0.0], [0.0, 0.0, 36.0]], "atoms_Å": ["Si 1.52 2.21 2.20 held", "H 1.97 1.46 1.00 held", "Si 3.91 4.01 2.20 held", "H 4.33 4.77 1.00 held", "Si 1.15 5.18 2.20 held", "H 0.28 5.16 1.00 held", "N 2.19 3.80 2.20 held", "N -0.20 2.39 2.20 held", "H -0.66 2.73 1.36 held", "N -1.97 6.22 2.20 held", "H -2.03 5.66 1.36 held", "N -4.41 2.78 2.20 held", "H -3.89 3.00 1.36 held", "Si -1.52 5.39 3.65 held", "Si -3.91 3.59 3.65 held", "Si -1.15 2.42 3.65 held", "N -2.19 3.80 3.65 held", "N 0.20 5.20 3.65 held", "N 1.97 1.37 3.65 held", "N 4.41 4.82 3.65 held", "Si 1.51 2.20 5.11", "Si 3.91 4.00 5.12", "Si 1.15 5.19 5.11", "N 2.19 3.80 5.14", "N -0.22 2.39 5.11", "N -1.96 6.21 5.12", "N -4.39 2.79 5.11", "Si -1.50 5.39 6.59", "Si -3.91 3.60 6.57", "Si -1.15 2.40 6.59", "N -2.19 3.79 6.68", "N 0.22 5.24 6.58", "N 1.97 1.38 6.57", "N 4.41 4.79 6.59", "Si 1.54 2.21 8.05", "Si 3.91 4.02 8.08", "Si 1.15 5.15 8.06", "N 2.20 3.79 8.20", "N -0.14 2.42 7.96", "H -0.60 2.79 8.79", "N -2.00 6.23 8.04", "H -2.52 5.59 8.66", "N -4.38 2.73 8.00", "H -3.57 2.61 8.62", "O 2.05 1.34 9.36", "H -4.70 4.17 9.19", "O 4.38 4.89 9.37", "O 0.19 5.20 9.39", "H -0.59 5.79 9.24", "Si -2.19 1.37 11.03", "C -3.84 0.90 11.77", "C -0.78 0.40 11.79", "C -1.86 3.24 11.10", "C -2.04 3.92 12.42", "C -3.28 4.45 12.80", "C -3.44 5.11 14.02", "C -2.36 5.24 14.89", "C -1.12 4.71 14.53", "C -0.96 4.06 13.31", "H -3.84 1.12 12.85", "H -4.68 1.45 11.31", "H -4.02 -0.18 11.63", "H 0.16 0.61 11.26", "H -0.66 0.66 12.85", "H -0.97 -0.69 11.74", "H -0.83 3.41 10.74", "H -2.54 3.71 10.36", "H -4.13 4.37 12.11", "H -4.42 5.52 14.29", "H -2.48 5.76 15.85", "H -0.26 4.82 15.20", "H 0.03 3.67 13.02"]}, "run_times": ["rev-vdW-DF2 relaxation of a molecule in VASP, with the learned potential PET-MAD-S choosing the steps, 4 runs (32 atoms): 348 to 953 s each on 32 vCPUs (AMD EPYC).", "single points of a molecule in VASP, in rev-vdW-DF2, optB88-vdW, BEEF-vdW (32 atoms): 413 s on 32 vCPUs (Intel Xeon).", "single points of a molecule in VASP, in r²SCAN+rVV10 (32 atoms): 520 s on 32 vCPUs (AMD EPYC).", "rev-vdW-DF2 relaxation of a molecule in VASP, with the learned potential PET-MAD-S choosing the steps (10 atoms): 458 s on 8 vCPUs (AMD EPYC).", "single points of a molecule in VASP, in rev-vdW-DF2, optB88-vdW, BEEF-vdW (10 atoms): 708 s on 8 vCPUs (AMD EPYC).", "single points of a molecule in VASP, in r²SCAN+rVV10 (10 atoms): 599 s on 8 vCPUs (AMD EPYC).", "search over packings with the learned potential PET-MAD-S and D3 (72 atoms): 435 s on 16 vCPUs (Intel Xeon).", "rev-vdW-DF2 relaxation in VASP, with the learned potential PET-MAD-S choosing the steps, 3 runs (72 atoms): 287 to 393 s each on 32 vCPUs (AMD EPYC, Intel Xeon).", "rev-vdW-DF2 relaxation in VASP, with the learned potential PET-MAD-S choosing the steps, 2 runs (50 atoms): 365 to 462 s each on 16 vCPUs (AMD EPYC, Intel Xeon).", "single points in VASP, in rev-vdW-DF2, optB88-vdW, BEEF-vdW (72 atoms): 263 s on 32 vCPUs (Intel Xeon).", "single points in VASP, in r²SCAN+rVV10, 2 runs (50 to 72 atoms): 419 to 474 s each on 32 vCPUs (AMD EPYC).", "single points in VASP, in rev-vdW-DF2, with spin (72 atoms): 263 s on 32 vCPUs (Intel Xeon).", "single points in VASP, in rev-vdW-DF2, optB88-vdW, BEEF-vdW (50 atoms): 717 s on 16 vCPUs (AMD EPYC)."]}